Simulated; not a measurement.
{"formula": "Ac5O4(TeO3)2I3", "space_group": "C2/m", "property": "Bader charges", "method": {"name": "r²SCAN, with Bader's analysis of the density", "program": "our DFT code", "known_error": "In our tests on over 100 crystals, our DFT code's and VASP's mean charges of an element differed by 0.01 e in the median, and by about 0.3 e at most, in perchlorates, where our DFT code's match a calculation with all the electrons."}, "notes": ["Sites are numbered by element in the order of the structure's list, and are given only where an element's atoms differ by 0.05 e or more.", "A Bader charge is not an oxidation state: in a salt it's usually smaller, and in an alloy it also counts how the atoms share the space.", "Our own script averages the atoms' charges, and gives any maximum of the density on a bond between two like atoms of a non-metal or metalloid to those atoms.", "The values leave out spin–orbit coupling.", "The remaining notes are on the crystal's structure and ground state.", "The gap in r²SCAN is typically 20 to 30% too narrow, by our tests.", "With spin–orbit coupling a gap in r²SCAN is usually too narrow, so it needn't be nearer the real one than the gap without."], "values": {"mean_charges_e": {"Ac": 2.27, "Te": 2.27, "I": -0.71, "O": -1.38}, "charges_of_unlike_sites_e": {"O1": -1.31, "O2": -1.34, "O3": -1.45}, "mean_basin_volumes_Å3": {"Ac": 22.7, "Te": 20.8, "I": 47.4, "O": 15.5}}, "structure": {"cell": {"a": 13.592, "b": 5.957, "c": 11.226, "beta": 95.26}, "sites": [["Ac", "2a", 0, 0, 0], ["Ac", "4i", 0.2986, 0, 0.1017], ["Ac", "4i", 0.3814, 0, 0.7753], ["Te", "4i", 0.0701, 0, 0.6994], ["I", "2d", 0, 0.5, 0.5], ["I", "4i", 0.1912, 0, 0.3786], ["O", "4i", 0.2008, 0, 0.7637], ["O", "8j", 0.0352, 0.2343, 0.8029], ["O", "8j", 0.1498, 0.2535, 0.0568]], "relaxed_in": "r²SCAN", "starting_structure": "a guess, made by putting other elements into another crystal's structure, and relaxing or resizing it with learned potentials"}, "ground_state": {"method": "r²SCAN", "program": "our DFT code", "energy_above_hull_meV_per_atom": 0, "magnetic_order": "none"}, "run_times": {"this_property": ["Our DFT code, r²SCAN single point with Bader charges (20 atoms, 98 k-points): 42 s on 16 vCPUs (Intel Xeon)."]}}